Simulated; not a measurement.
{"formula": "GdPtSbO6", "space_group": "P312", "property": "orbital make-up of the electronic states", "method": {"name": "r²SCAN, with Löwdin's projections of the states", "program": "our DFT code", "known_error": "In our tests on 61 crystals, our DFT code and VASP agreed within 0.05 eV on a centre and 1 point on a share nine times in ten, but another choice of orbitals often changes a share by 10 to 60% of itself, and typically moves a centre by 0.1 eV, or by 0.3 for an early metal's d and 0.7 for a metal's p."}, "notes": ["Our DFT code projects the states on free atoms' orbitals, made orthogonal by Löwdin's method, and our own script averages over energy, so counts and shares are approximate.", "A shell's centre is the mean energy of the middle 80% of its filled states, over all its element's atoms, and its marks are the means around their 10% and 90% points. Its count includes its share of the bonds, so a formally empty shell has one too.", "What a shell has below the lowest energy that is counted, as in the 2s bands of N, O and F, is left out, so its count can be short.", "r²SCAN puts Gd's filled 4f states about 3 eV too high, and its empty ones too low.", "Energies are from the valence-band top, and states are counted down to −12 eV, or −17 for Sb 5s. A shell may have gaps between its marks, so its centre is a mean and needn't be a level. Weight in a distant band can pull a mark far out, and the centre too.", "The shares of the highest filled and the lowest empty state are means over any states that are degenerate with them. Those within 0.3 eV can differ, since a flatter band nearby can outweigh that state.", "The rest of the states lies in shells that aren't named, such as most elements' outer s, or in no orbital, as between the atoms. Most metals' empty p shells aren't projected on, so their neighbours' counts and shares take in part of that weight.", "The d shell of Gd is wide enough to take in part of the neighbours' states, so its weight in the filled states can be too high.", "These states are calculated without spin–orbit coupling, which would split Gd 4f, Pt 5d and Sb 5p.", "The remaining notes are on the crystal's structure and ground state.", "The gap in r²SCAN is typically 20 to 30% too narrow, by our tests.", "r²SCAN can choose the wrong magnetic order, or give one to a crystal that really has none."], "caution": "The crystal's structure or ground state is in some doubt; see the notes after the results.", "structure": {"cell": {"a": 5.243, "c": 4.937}, "sites": [["Gd", "1a", 0, 0, 0], ["Pt", "1d", "1/3", "2/3", 0.5], ["Sb", "1f", "2/3", "1/3", 0.5], ["O", "6l", 0.3595, 0.0027, 0.2804]], "relaxed_in": "r²SCAN", "starting_structure": "a guess, made by putting other elements into another crystal's structure, and relaxing or resizing it with learned potentials"}, "values": {"filled_shells": {"Gd 5d": {"electrons_per_atom": 1.0, "centre_eV": -3.69, "lower_mark_eV": -6.3, "upper_mark_eV": -1.1}, "Gd 4f": {"electrons_per_atom": 7.1, "centre_eV": -3.22, "lower_mark_eV": -3.5, "upper_mark_eV": -2.7}, "Pt 5d": {"electrons_per_atom": 7.6, "centre_eV": -3.5, "lower_mark_eV": -6.4, "upper_mark_eV": -0.3}, "Sb 5s": {"electrons_per_atom": 0.7, "centre_eV": -8.27, "lower_mark_eV": -8.7, "upper_mark_eV": -3.8}, "Sb 5p": {"electrons_per_atom": 1.0, "centre_eV": -5.31, "lower_mark_eV": -6.5, "upper_mark_eV": -2.5}, "O 2p": {"electrons_per_atom": 4.9, "centre_eV": -3.3, "lower_mark_eV": -6.3, "upper_mark_eV": -1.0}}, "shares_within_0.3_eV_of_the_valence_band_top_percent": {"O 2p": 58, "Pt 5d": 38, "Gd 5d": 1, "Gd 4f": 1, "Sb 5p": 1, "the rest": 2}, "shares_within_0.3_eV_of_the_conduction_band_bottom_percent": {"Pt 5d": 45, "O 2p": 34, "Gd 5d": 6, "Sb 5p": 3, "Gd 4f": 2, "the rest": 10}, "shares_of_the_highest_filled_state_percent": {"O 2p": 60, "Pt 5d": 36, "Gd 4f": 1, "Gd 5d": 1, "Sb 5p": 1, "the rest": 1}, "shares_of_the_lowest_empty_state_percent": {"Pt 5d": 46, "O 2p": 31, "Gd 5d": 10, "Sb 5p": 3, "the rest": 10}, "other_spins_edge_below_the_valence_band_top_eV": 0.04, "other_spins_edge_above_the_conduction_band_bottom_eV": 0.07, "top_and_bottom_have_opposite_spins": false}, "ground_state": {"method": "r²SCAN", "program": "our DFT code", "energy_above_hull_meV_per_atom": 0, "magnetic_order": "ferromagnetic", "kind_of_order_is_decided_in_this_method": false}, "notes_on_the_results": {"notes": ["The remaining notes are on the crystal's structure and ground state.", "The magnetic order is undecided, since the lowest states are too close to rank with confidence.", "The gap depends on the order: in r²SCAN and on the same k-points, another state, with opposed spins and no net moment, has a gap that is 0.06 eV wider."]}, "run_times": {"this_property": ["Our DFT code, r²SCAN single point with density of states (9 atoms, 180 k-points, 1,584-point k-mesh for the density of states, spin-polarised): 53 s on 16 vCPUs (Intel Xeon)."]}}